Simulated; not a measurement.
{"material": "Fm-3m Li₂Te(110) on I-42d CuInTe₂(110)", "family": "junctions of semiconductors and insulators", "design": {"substrate": "CuInTe2", "film": "Li2Te", "fit": 1}, "method": "One abrupt interface between two stoichiometric slabs in vacuum, at 0 K, with the film strained to the substrate. Indices are on the axes of each space group's standard setting. Each crystal was relaxed beforehand in r²SCAN+rVV10 in VASP. The learned potential PET-MAD ranked its faces and endings, and with D3 chose the arrangement, and but for magnetic metals and some other magnets set the film's thinning and inner displacements and each slab's far face, which DFT holds as they are. r²SCAN+rVV10 in our DFT code (PAW, 480 eV, dipole correction) relaxed up to 6 Å on each side of the interface, and the same atoms of each slab alone, for up to three pairs of endings. The values are those of the pair with the highest work of separation less the cost of its two cuts, which is the potential's less what the bare slabs gain in DFT. Band edges are those of the unstrained bulk crystals in HSE06, plus any spin–orbit shift from r²SCAN in VASP, lined up by the atoms' potentials in each slab's middle, and followed to the interface along any field there.", "check_against_measurements": {"summary": "The valence offsets were compared with published measurements on 103 pairs, whatever face was measured, and the conduction offsets on 40, many of them derived from measured gaps. They were 0.91 and 0.93 eV off (root mean square). Half of the valence offsets were within 0.38 eV, but 19 missed by over 1 eV, and the worst by 3.9 eV. Sorted afterwards, those with a face that is said to be made neutral by a partly filled plane, or with a warning of a field, did no better than predicting no change, and those with a gap of over 6 eV were about 1.2 eV off. The work and the dipole are unchecked. About a fifth of the library was added after this comparison: most of its magnets, ordered alloys and semimetals, every crystal of over 24 atoms, and those with Pr, Nd or a noble gas.", "properties": {"valence offset": {"bar": "missed, with a mean error in a change of 0.92 eV, against a bar of 0.35 and 1.76 for predicting no change", "least_change_taken_as_resolved": "0.95 eV"}, "conduction offset": {"bar": "missed, with a mean error in a change of 0.70 eV, against a bar of 0.35 and 1.42 for predicting no change", "least_change_taken_as_resolved": "0.95 eV"}}}, "known_limit": "Our DFT code often warns that a k-mesh, which is shifted off Γ, lacks the crystal's symmetry. For 107 bulk crystals with that warning, the HSE06 gaps were within 0.1 eV of VASP's. Its effect on the slabs is untested.", "warnings": ["Nothing tests how far the two crystals would react in time, or whether this interface could be grown. Other faces, endings or oxygen contents can give very different values."], "substrate": {"formula": "CuInTe2", "space_group": "I-42d", "lattice_lengths_A": [6.209, 6.209, 12.407], "face": "(110)", "cells_in_the_ending": 1, "outer_planes_before_relaxing": "CuInTe, Te at 0.3 Å, CuInTe at 2.3 Å, Te at 2.5 Å", "on_the_relaxed_bare_face": "each element's outermost atom lies at a depth of 0.0 Å for Te, 0.9 Å for Cu and 0.9 Å for In", "hse06_gap_eV": 0.83, "r2scan_rvv10_gap_without_spin_orbit_coupling_eV": 0.46, "spin_orbit_coupling_included": true, "bare_ionisation_energy_eV": 5.0, "bare_electron_affinity_eV": 4.17}, "film": {"formula": "Li2Te", "space_group": "Fm-3m", "lattice_lengths_A": [6.484, 6.484, 6.484], "face": "(110)", "cells_in_the_ending": 1, "outer_planes_before_relaxing": "Li₂Te, Li₂Te at 2.3 Å", "on_the_relaxed_bare_face": "each element's outermost atom lies at a depth of 0.0 Å for Te and 0.2 Å for Li", "note": "The lattice lengths are the unstrained crystal's, and the bare levels the strained film's.", "hse06_gap_eV": 2.92, "r2scan_rvv10_gap_without_spin_orbit_coupling_eV": 2.86, "spin_orbit_coupling_included": true, "bare_ionisation_energy_eV": 5.26, "bare_electron_affinity_eV": 2.34}, "fit": "2 cells of Li₂Te(110) on 1 of CuInTe₂(110), with [1-12] along [1-11], in 54.5 Å² and 92 atoms; the film is strained by −4.2% and −4.3% in the plane and +2.4% along its normal", "values": {"valence_offset_eV": -0.89, "conduction_offset_eV": 1.2, "work_of_separation_J_per_m2": 0.8, "shortest_distance_across_A": 2.62, "interface_dipole_eV": -0.63, "alignment": "straddling (type I), with the lower conduction edge in CuInTe₂ and the higher valence edge in CuInTe₂"}, "standard_errors": {}, "definitions": {"valence_offset_eV": "The film's valence edge less the substrate's.", "conduction_offset_eV": "The film's conduction edge less the substrate's.", "work_of_separation_J_per_m2": "The energy to part the interface into two relaxed slabs, with the film still strained.", "shortest_distance_across_A": "The shortest distance between an atom of the substrate and one of the film.", "interface_dipole_eV": "How far joining raises the film's levels against the substrate's, from where a common vacuum level puts them."}, "search": ["the learned potential PET-MAD, with D3's dispersion, relaxed 32 placings, and has a work of separation of 0.88 J/m² for this one", "CuInTe₂ ends, before relaxing and in one cell of its face, in CuInTe, Te at 0.3 Å, CuInTe at 2.3 Å, Te at 2.5 Å", "Li₂Te ends, before relaxing and in one cell of its face, in Li₂Te, Li₂Te at 2.3 Å"], "other_endings": [], "bonding": "shortest distance across 2.62 Å (Te–Cu, the film's atom first); contacts within 1.17 times their covalent radii and 0.7 Å of both atoms' shortest: Te–Cu 1.8 per nm² at 2.62 Å, Li–Te 7.3 per nm² at 2.73–2.81 Å, Te–In 1.8 per nm² at 2.87 Å, Li–Cu 1.8 per nm² at 3.03 Å", "structure": {"cell_A": [[7.6, 0.0, 0.0], [-2.527, 7.167, 0.0], [0.0, 0.0, 56.0]], "symbols": "Te Cu In Te Te Cu In Te Te Cu In Te Te Cu In Te Te Cu In Te Te Cu In Te Te Cu In Te Te Cu In Te Te Cu In Te Te Cu In Te Te Cu In Te Li Li Te Li Li Te Li Li Te Li Li Te Li Li Te Li Li Te Li Li Te Li Li Te Li Li Te Li Li Te Li Li Te Li Li Te Li Li Te Li Li Te Li Li Te Li Li Te", "substrate_atoms": 44, "positions_from_the_learned_potential_A": [[-0.02, 2.8, 7.69], [2.16, 3.86, 8.5], [7.07, 0.18, 8.52], [2.29, 6.18, 7.58], [3.76, 2.51, 9.91], [1.48, 7.07, 9.85], [-1.27, 3.65, 10.04], [-1.06, 6.42, 10.21], [2.63, 6.36, 12.06], [-2.52, 7.16, 12.2], [2.54, 3.55, 12.22], [-0.08, 2.56, 12.37], [-1.35, 6.15, 14.26], [6.34, 3.58, 14.41], [3.8, 0.0, 14.41], [3.89, 2.81, 14.56], [0.09, 2.81, 16.46], [2.54, 3.58, 16.61], [7.6, 0.0, 16.61], [2.45, 6.15, 16.76], [3.72, 2.56, 18.65], [3.8, 0.0, 18.8], [6.34, 3.58, 18.8], [-1.17, 6.39, 18.95], [2.63, 6.39, 20.85], [7.6, 0.0, 21.0], [2.54, 3.58, 21.0], [-0.08, 2.56, 21.15], [-1.35, 6.15, 23.04], [6.34, 3.58, 23.19], [3.8, 0.0, 23.19], [3.89, 2.81, 23.34], [0.1, 2.79, 25.21], [2.53, 3.59, 25.38], [-2.52, 7.15, 25.41], [2.45, 6.15, 25.53], [3.72, 2.52, 27.38], [1.26, 7.12, 27.59], [6.29, 3.62, 27.48], [-1.19, 6.39, 27.78], [2.55, 6.46, 29.71], [5.03, 7.09, 29.87], [2.48, 3.7, 29.59], [-0.08, 2.53, 29.78], [2.29, 3.76, 48.21], [-0.05, 5.42, 48.2], [-0.15, 2.8, 48.42], [6.24, 3.65, 46.05], [1.06, 1.94, 46.05], [-1.42, 6.38, 46.04], [2.41, 3.67, 43.7], [-0.18, 5.51, 43.7], [-0.15, 2.8, 43.7], [6.21, 3.67, 41.36], [1.08, 1.92, 41.35], [-1.42, 6.38, 41.36], [2.41, 3.67, 39.01], [-0.18, 5.51, 39.01], [-0.15, 2.8, 39.01], [6.21, 3.67, 36.66], [1.08, 1.92, 36.66], [-1.42, 6.38, 36.66], [2.41, 3.69, 34.33], [-0.17, 5.5, 34.36], [-0.15, 2.79, 34.35], [6.27, 3.66, 31.95], [1.14, 1.8, 32.17], [-1.35, 6.33, 32.06], [7.36, 0.18, 48.21], [5.01, 1.83, 48.2], [2.39, 6.38, 48.42], [3.7, 0.07, 46.05], [3.59, 5.53, 46.05], [3.65, 2.8, 46.04], [7.48, 0.09, 43.7], [4.88, 1.92, 43.7], [2.38, 6.38, 43.7], [3.68, 0.09, 41.36], [3.62, 5.51, 41.35], [3.65, 2.8, 41.36], [7.48, 0.09, 39.01], [4.88, 1.92, 39.01], [2.38, 6.38, 39.01], [3.68, 0.09, 36.66], [3.62, 5.51, 36.66], [3.65, 2.8, 36.66], [7.5, 0.06, 34.33], [4.91, 1.91, 34.39], [2.39, 6.39, 34.35], [3.71, 0.03, 31.94], [3.71, 5.55, 32.05], [3.69, 2.78, 32.03]], "relaxed_positions_A": [[-0.02, 2.8, 7.69], [2.16, 3.86, 8.5], [7.07, 0.18, 8.52], [2.29, 6.18, 7.58], [3.76, 2.51, 9.91], [1.48, 7.07, 9.85], [-1.27, 3.65, 10.04], [-1.06, 6.42, 10.21], [2.63, 6.36, 12.06], [-2.52, 7.16, 12.2], [2.54, 3.55, 12.22], [-0.08, 2.56, 12.37], [-1.35, 6.15, 14.26], [6.34, 3.58, 14.41], [3.8, 0.0, 14.41], [3.89, 2.81, 14.56], [0.09, 2.81, 16.46], [2.54, 3.58, 16.61], [7.6, 0.0, 16.61], [2.45, 6.15, 16.76], [3.72, 2.56, 18.65], [3.8, 0.0, 18.8], [6.34, 3.58, 18.8], [-1.17, 6.39, 18.95], [2.63, 6.39, 20.85], [7.6, 0.0, 21.0], [2.54, 3.58, 21.0], [-0.08, 2.56, 21.15], [-1.35, 6.15, 23.04], [6.34, 3.58, 23.19], [3.8, 0.0, 23.19], [3.89, 2.81, 23.34], [0.1, 2.79, 25.2], [2.53, 3.6, 25.37], [-2.51, 7.14, 25.41], [2.45, 6.16, 25.54], [3.71, 2.53, 27.37], [1.26, 7.14, 27.58], [6.29, 3.61, 27.47], [-1.18, 6.38, 27.77], [2.55, 6.46, 29.7], [5.04, 7.1, 29.85], [2.49, 3.7, 29.59], [-0.07, 2.55, 29.77], [2.29, 3.76, 48.27], [-0.05, 5.42, 48.26], [-0.15, 2.8, 48.47], [6.24, 3.66, 46.11], [1.05, 1.95, 46.11], [-1.42, 6.39, 46.09], [2.41, 3.68, 43.76], [-0.18, 5.51, 43.76], [-0.16, 2.8, 43.76], [6.21, 3.68, 41.41], [1.08, 1.93, 41.41], [-1.42, 6.39, 41.41], [2.41, 3.68, 39.07], [-0.18, 5.51, 39.06], [-0.16, 2.8, 39.06], [6.21, 3.68, 36.72], [1.08, 1.93, 36.72], [-1.42, 6.39, 36.72], [2.41, 3.69, 34.36], [-0.18, 5.51, 34.39], [-0.15, 2.79, 34.38], [6.28, 3.67, 31.97], [1.14, 1.8, 32.2], [-1.36, 6.33, 32.05], [7.36, 0.18, 48.27], [5.01, 1.84, 48.26], [2.38, 6.38, 48.47], [3.7, 0.07, 46.11], [3.59, 5.53, 46.11], [3.65, 2.8, 46.09], [7.48, 0.09, 43.76], [4.88, 1.93, 43.76], [2.38, 6.39, 43.76], [3.68, 0.09, 41.41], [3.62, 5.51, 41.41], [3.64, 2.8, 41.41], [7.48, 0.09, 39.07], [4.88, 1.93, 39.06], [2.38, 6.39, 39.06], [3.68, 0.09, 36.72], [3.62, 5.51, 36.72], [3.64, 2.8, 36.72], [7.5, 0.06, 34.36], [4.91, 1.91, 34.43], [2.38, 6.39, 34.37], [3.7, 0.02, 31.94], [3.7, 5.56, 32.08], [3.69, 2.78, 32.02]], "largest_force_eV_per_A": 0.023}, "run_times": ["structure search with the learned potential PET-MAD and D3 (92 atoms): 93 s on 16 vCPUs (Intel Xeon).", "r²SCAN+rVV10 potentials and edges of a bulk crystal in our DFT code, 2 runs (3 to 8 atoms): 5 to 7 s each on 16 vCPUs (AMD EPYC).", "HSE06 band edges of a bulk crystal in our DFT code, 2 runs (3 to 8 atoms): 6 to 14 s each on 16 vCPUs (AMD EPYC, Intel Xeon).", "r²SCAN+rVV10 relaxation of a slab in our DFT code, 3 runs (44 to 92 atoms): 29 to 205 s each on 16 vCPUs (Intel Xeon).", "r²SCAN+rVV10 single point of a slab in our DFT code, 3 runs (44 to 92 atoms): 52 to 179 s each on 16 vCPUs (Intel Xeon)."]}